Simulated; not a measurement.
{"material": "R-3 BaSnF₆(11-20) on R-3 ZnGeO₃(0001)", "family": "junctions of semiconductors and insulators", "design": {"substrate": "ZnGeO3", "film": "BaSnF6", "fit": 1}, "method": "One abrupt interface between two stoichiometric slabs in vacuum, at 0 K, with the film strained to the substrate. Indices are on the axes of each space group's standard setting. Each crystal was relaxed beforehand in r²SCAN+rVV10 in VASP. The learned potential PET-MAD ranked its faces and endings, and with D3 chose the arrangement, and but for magnetic metals and some other magnets set the film's thinning and inner displacements and each slab's far face, which DFT holds as they are. r²SCAN+rVV10 in our DFT code (PAW, 480 eV, dipole correction) relaxed up to 6 Å on each side of the interface, and the same atoms of each slab alone, for up to three pairs of endings. The values are those of the pair with the highest work of separation less the cost of its two cuts, which is the potential's less what the bare slabs gain in DFT. Band edges are those of the unstrained bulk crystals in HSE06, plus any spin–orbit shift from r²SCAN in VASP, lined up by the atoms' potentials in each slab's middle, and followed to the interface along any field there.", "check_against_measurements": {"summary": "The valence offsets were compared with published measurements on 103 pairs, whatever face was measured, and the conduction offsets on 40, many of them derived from measured gaps. They were 0.91 and 0.93 eV off (root mean square). Half of the valence offsets were within 0.38 eV, but 19 missed by over 1 eV, and the worst by 3.9 eV. Sorted afterwards, those with a face that is said to be made neutral by a partly filled plane, or with a warning of a field, did no better than predicting no change, and those with a gap of over 6 eV were about 1.2 eV off. The work and the dipole are unchecked. About a fifth of the library was added after this comparison: most of its magnets, ordered alloys and semimetals, every crystal of over 24 atoms, and those with Pr, Nd or a noble gas.", "properties": {"valence offset": {"bar": "missed, with a mean error in a change of 0.92 eV, against a bar of 0.35 and 1.76 for predicting no change", "least_change_taken_as_resolved": "0.95 eV"}, "conduction offset": {"bar": "missed, with a mean error in a change of 0.70 eV, against a bar of 0.35 and 1.42 for predicting no change", "least_change_taken_as_resolved": "0.95 eV"}}}, "known_limit": "Our DFT code often warns that a k-mesh, which is shifted off Γ, lacks the crystal's symmetry. For 107 bulk crystals with that warning, the HSE06 gaps were within 0.1 eV of VASP's. Its effect on the slabs is untested.", "warnings": ["Nothing tests how far the two crystals would react in time, or whether this interface could be grown. Other faces, endings or oxygen contents can give very different values."], "substrate": {"formula": "ZnGeO3", "space_group": "R-3", "lattice_lengths_A": [4.965, 4.965, 13.788], "face": "(0001)", "cells_in_the_ending": 1, "outer_planes_before_relaxing": "Zn, O₃ at 0.8 Å, Ge₂ at 1.8 Å, O₃ at 2.9 Å", "on_the_relaxed_bare_face": "each element's outermost atom lies at a depth of 0.0 Å for Zn, 0.3 Å for O and 1.2 Å for Ge", "hse06_gap_eV": 4.46, "r2scan_rvv10_gap_without_spin_orbit_coupling_eV": 3.2, "spin_orbit_coupling_included": true, "bare_ionisation_energy_eV": 7.71, "bare_electron_affinity_eV": 3.24}, "film": {"formula": "BaSnF6", "space_group": "R-3", "lattice_lengths_A": [7.32, 7.32, 7.318], "face": "(11-20)", "cells_in_the_ending": 1, "outer_planes_before_relaxing": "F, F at 0.4 Å, F at 1.1 Å, BaSn at 1.5 Å", "on_the_relaxed_bare_face": "each element's outermost atom lies at a depth of 0.0 Å for F, 1.3 Å for Sn and 1.5 Å for Ba", "note": "The lattice lengths are the unstrained crystal's, and the bare levels the strained film's.", "hse06_gap_eV": 7.75, "r2scan_rvv10_gap_without_spin_orbit_coupling_eV": 6.27, "spin_orbit_coupling_included": true, "bare_ionisation_energy_eV": 11.12, "bare_electron_affinity_eV": 3.36}, "fit": "2 cells of BaSnF₆(11-20) on 3 of ZnGeO₃(0001), with [1-10-1] along [1-210], in 64.1 Å² and 200 atoms; the film is strained by +1.8% and +1.8% in the plane and −0.8% along its normal", "values": {"valence_offset_eV": -3.56, "conduction_offset_eV": -0.27, "work_of_separation_J_per_m2": 0.42, "shortest_distance_across_A": 2.17, "interface_dipole_eV": -0.15, "alignment": "staggered (type II), with the lower conduction edge in BaSnF₆ and the higher valence edge in ZnGeO₃"}, "standard_errors": {}, "definitions": {"valence_offset_eV": "The film's valence edge less the substrate's.", "conduction_offset_eV": "The film's conduction edge less the substrate's.", "work_of_separation_J_per_m2": "The energy to part the interface into two relaxed slabs, with the film still strained.", "shortest_distance_across_A": "The shortest distance between an atom of the substrate and one of the film.", "interface_dipole_eV": "How far joining raises the film's levels against the substrate's, from where a common vacuum level puts them."}, "search": ["the learned potential PET-MAD, with D3's dispersion, relaxed 32 placings, and has a work of separation of 0.45 J/m² for this one", "ZnGeO₃ ends, before relaxing and in one cell of its face, in Zn, O₃ at 0.8 Å, Ge₂ at 1.8 Å, O₃ at 2.9 Å", "BaSnF₆ ends, before relaxing and in one cell of its face, in F, F at 0.4 Å, F at 1.1 Å, BaSn at 1.5 Å"], "other_endings": [], "bonding": "shortest distance across 2.17 Å (F–Zn, the film's atom first); contacts within 1.17 times their covalent radii and 0.7 Å of both atoms' shortest: Ba–Zn 1.6 per nm² at 3.93 Å", "structure": {"cell_A": [[4.965, 0.0, 0.0], [-2.483, 12.901, 0.0], [0.0, 0.0, 50.4]], "symbols": "Zn O O O Ge Ge O O O Zn Zn O O O Ge Ge O O O Zn Zn O O O Ge Ge O O O Zn Zn O O O Ge Ge O O O Zn Zn O O O Ge Ge O O O Zn Zn O O O Ge Ge O O O Zn Zn O O O Ge Ge O O O Zn Zn O O O Ge Ge O O O Zn Zn O O O Ge Ge O O O Zn Zn O O O Ge Ge O O O Zn Zn O O O Ge Ge O O O Zn Zn O O O Ge Ge O O O Zn F F F Ba Sn F F F F F F Ba Sn F F F F F F Ba Sn F F F F F F Ba Sn F F F F F F Ba Sn F F F F F F Ba Sn F F F F F F Ba Sn F F F F F F Ba Sn F F F F F F Ba Sn F F F F F F Ba Sn F F F", "substrate_atoms": 120, "positions_from_the_learned_potential_A": [[2.48, 4.3, 7.32], [1.58, 2.68, 7.6], [4.01, 1.6, 7.6], [1.86, 0.02, 7.6], [-0.0, 2.87, 8.56], [2.48, 1.43, 8.72], [0.87, 1.6, 9.71], [3.43, 2.75, 9.71], [0.67, 4.25, 9.71], [2.48, 4.3, 10.53], [0.0, 2.87, 11.42], [4.11, 1.25, 12.21], [1.51, 0.12, 12.21], [1.83, 2.93, 12.21], [2.48, 1.43, 13.12], [2.48, 4.3, 13.42], [3.34, 0.19, 14.33], [0.97, 1.31, 14.33], [3.13, 2.8, 14.33], [-0.0, 2.87, 15.1], [2.48, 1.43, 16.03], [4.11, 4.11, 16.81], [1.51, 2.99, 16.81], [4.32, 1.5, 16.81], [0.0, 0.0, 17.72], [-0.0, 2.87, 18.01], [3.34, 3.05, 18.92], [0.97, 4.18, 18.92], [0.65, 1.37, 18.92], [2.48, 1.43, 19.73], [2.48, 4.29, 20.64], [1.6, 2.69, 21.41], [3.98, 1.57, 21.41], [1.82, 0.05, 21.41], [-0.01, 2.85, 22.41], [2.46, 1.44, 22.59], [0.86, 1.6, 23.5], [3.41, 2.72, 23.55], [0.65, 4.25, 23.52], [2.47, 12.87, 24.1], [0.0, 8.6, 7.32], [-0.91, 6.98, 7.6], [1.53, 5.9, 7.6], [-0.62, 4.32, 7.6], [2.48, 7.17, 8.56], [-0.0, 5.73, 8.72], [3.35, 5.9, 9.71], [0.95, 7.05, 9.71], [3.15, 8.55, 9.71], [0.0, 8.6, 10.53], [2.48, 7.17, 11.42], [1.62, 5.55, 12.21], [3.99, 4.42, 12.21], [-0.65, 7.23, 12.21], [0.0, 5.73, 13.12], [-0.0, 8.6, 13.42], [0.86, 4.49, 14.33], [3.46, 5.61, 14.33], [0.65, 7.1, 14.33], [2.48, 7.17, 15.1], [0.0, 5.73, 16.03], [1.62, 8.41, 16.81], [-0.97, 7.29, 16.81], [1.83, 5.8, 16.81], [2.48, 4.3, 17.72], [2.48, 7.17, 18.01], [0.86, 7.35, 18.92], [-1.51, 8.48, 18.92], [3.13, 5.67, 18.92], [0.0, 5.73, 19.72], [0.0, 8.6, 20.6], [-0.87, 7.01, 21.42], [1.52, 5.85, 21.4], [-0.66, 4.34, 21.41], [2.48, 7.15, 22.41], [-0.0, 5.71, 22.57], [3.38, 5.9, 23.5], [0.94, 7.0, 23.51], [3.09, 8.58, 23.54], [2.48, 4.31, 24.03], [-2.48, 12.9, 7.32], [1.58, 11.28, 7.6], [-0.95, 10.2, 7.6], [1.86, 8.63, 7.6], [-0.0, 11.47, 8.56], [2.48, 10.03, 8.72], [0.87, 10.2, 9.71], [-1.53, 11.35, 9.71], [0.67, 12.85, 9.71], [-2.48, 12.9, 10.53], [0.0, 11.47, 11.42], [-0.86, 9.85, 12.21], [1.51, 8.72, 12.21], [1.83, 11.53, 12.21], [2.48, 10.03, 13.12], [2.48, 12.9, 13.42], [-1.62, 8.79, 14.33], [0.97, 9.91, 14.33], [-1.83, 11.4, 14.33], [0.0, 11.47, 15.1], [2.48, 10.03, 16.03], [-0.86, 12.71, 16.81], [1.51, 11.59, 16.81], [-0.65, 10.1, 16.81], [0.0, 8.6, 17.72], [-0.0, 11.47, 18.01], [-1.62, 11.65, 18.92], [0.97, 12.78, 18.92], [0.65, 9.97, 18.92], [2.48, 10.04, 19.72], [4.96, 0.01, 20.66], [1.6, 11.29, 21.42], [-0.95, 10.14, 21.43], [1.81, 8.65, 21.43], [-0.01, 11.49, 22.42], [2.48, 10.05, 22.57], [0.9, 10.21, 23.55], [-1.54, 11.32, 23.51], [0.65, 12.89, 23.51], [-0.02, 8.59, 23.7], [1.01, 11.41, 43.08], [1.04, 0.3, 42.83], [3.32, 1.36, 42.08], [0.59, 2.76, 41.54], [0.02, 12.47, 41.76], [-0.85, 10.7, 41.37], [1.48, 11.92, 40.52], [1.54, 0.41, 40.22], [4.07, 1.91, 39.45], [2.77, 9.72, 39.06], [0.05, 11.01, 38.37], [2.49, 12.44, 38.03], [3.09, 2.76, 37.95], [2.41, 0.94, 37.57], [-0.3, 2.24, 36.87], [-1.61, 10.08, 36.47], [0.97, 11.57, 35.82], [0.9, 0.05, 35.43], [3.16, 1.36, 34.73], [0.61, 2.76, 34.33], [-0.01, 12.44, 34.33], [-0.69, 10.62, 33.94], [1.56, 11.92, 33.24], [1.49, 0.4, 32.84], [4.07, 1.89, 32.19], [2.76, 9.73, 31.8], [0.05, 11.03, 31.1], [2.48, 12.44, 30.77], [3.09, 2.77, 30.72], [2.43, 0.95, 30.31], [-0.33, 2.25, 29.57], [-1.58, 10.07, 29.21], [0.97, 11.61, 28.52], [0.98, 0.05, 28.25], [3.19, 1.37, 27.2], [1.89, 9.28, 27.15], [-0.04, 12.43, 27.04], [-0.72, 10.61, 26.61], [1.54, 11.89, 25.97], [1.25, 0.44, 25.76], [-0.23, 4.96, 43.08], [2.28, 6.75, 42.83], [-0.41, 7.81, 42.08], [1.83, 9.21, 41.54], [3.74, 6.02, 41.76], [2.88, 4.25, 41.37], [0.24, 5.47, 40.52], [2.78, 6.86, 40.22], [0.34, 8.36, 39.45], [1.53, 3.27, 39.06], [3.77, 4.56, 38.37], [1.25, 5.98, 38.03], [-0.63, 9.21, 37.95], [-1.31, 7.39, 37.57], [0.94, 8.69, 36.87], [2.11, 3.63, 36.47], [-0.27, 5.12, 35.82], [2.14, 6.5, 35.43], [-0.57, 7.81, 34.73], [1.85, 9.21, 34.33], [3.71, 5.99, 34.33], [3.03, 4.17, 33.94], [0.32, 5.47, 33.24], [2.73, 6.85, 32.84], [0.35, 8.34, 32.19], [1.52, 3.28, 31.8], [3.78, 4.58, 31.1], [1.22, 5.99, 30.75], [-0.63, 9.22, 30.72], [-1.3, 7.41, 30.28], [0.94, 8.73, 29.6], [2.12, 3.57, 29.17], [-0.45, 5.0, 28.47], [2.15, 6.41, 28.26], [-0.46, 7.78, 27.36], [0.56, 2.81, 27.1], [3.63, 6.02, 27.01], [2.76, 4.3, 26.26], [0.17, 5.34, 25.98], [2.54, 7.11, 25.81]], "relaxed_positions_A": [[2.48, 4.3, 7.32], [1.58, 2.68, 7.6], [4.01, 1.6, 7.6], [1.86, 0.02, 7.6], [-0.0, 2.87, 8.56], [2.48, 1.43, 8.72], [0.87, 1.6, 9.71], [3.43, 2.75, 9.71], [0.67, 4.25, 9.71], [2.48, 4.3, 10.53], [0.0, 2.87, 11.42], [4.11, 1.25, 12.21], [1.51, 0.12, 12.21], [1.83, 2.93, 12.21], [2.48, 1.43, 13.12], [2.48, 4.3, 13.42], [3.34, 0.19, 14.33], [0.97, 1.31, 14.33], [3.13, 2.8, 14.33], [0.0, 2.87, 15.1], [2.48, 1.43, 16.03], [4.11, 4.11, 16.81], [1.51, 2.99, 16.81], [4.32, 1.5, 16.81], [0.0, 0.0, 17.72], [0.0, 2.87, 18.01], [3.34, 3.05, 18.92], [0.97, 4.18, 18.92], [0.65, 1.37, 18.92], [2.48, 1.43, 19.7], [2.48, 4.29, 20.62], [1.61, 2.69, 21.42], [3.99, 1.56, 21.41], [1.81, 0.04, 21.42], [-0.01, 2.85, 22.41], [2.47, 1.43, 22.58], [0.87, 1.61, 23.51], [3.42, 2.71, 23.56], [0.63, 4.25, 23.52], [2.48, 12.87, 24.04], [0.0, 8.6, 7.32], [-0.91, 6.98, 7.6], [1.53, 5.9, 7.6], [-0.62, 4.32, 7.6], [2.48, 7.17, 8.56], [-0.0, 5.73, 8.72], [3.35, 5.9, 9.71], [0.95, 7.05, 9.71], [3.15, 8.55, 9.71], [0.0, 8.6, 10.53], [2.48, 7.17, 11.42], [1.62, 5.55, 12.21], [3.99, 4.42, 12.21], [-0.65, 7.23, 12.21], [0.0, 5.73, 13.12], [0.0, 8.6, 13.42], [0.86, 4.49, 14.33], [3.46, 5.61, 14.33], [0.65, 7.1, 14.33], [2.48, 7.17, 15.1], [0.0, 5.73, 16.03], [1.62, 8.41, 16.81], [-0.97, 7.29, 16.81], [1.83, 5.8, 16.81], [2.48, 4.3, 17.72], [2.48, 7.17, 18.01], [0.86, 7.35, 18.92], [-1.51, 8.48, 18.92], [3.13, 5.67, 18.92], [0.0, 5.73, 19.69], [-0.0, 8.6, 20.59], [-0.88, 7.01, 21.42], [1.53, 5.84, 21.41], [-0.66, 4.34, 21.42], [2.48, 7.16, 22.41], [-0.0, 5.71, 22.57], [3.39, 5.91, 23.51], [0.94, 7.0, 23.51], [3.09, 8.59, 23.54], [2.48, 4.31, 23.93], [-2.48, 12.9, 7.32], [1.58, 11.28, 7.6], [-0.95, 10.2, 7.6], [1.86, 8.63, 7.6], [-0.0, 11.47, 8.56], [2.48, 10.03, 8.72], [0.87, 10.2, 9.71], [-1.53, 11.35, 9.71], [0.67, 12.85, 9.71], [-2.48, 12.9, 10.53], [0.0, 11.47, 11.42], [-0.86, 9.85, 12.21], [1.51, 8.72, 12.21], [1.83, 11.53, 12.21], [2.48, 10.03, 13.12], [2.48, 12.9, 13.42], [-1.62, 8.79, 14.33], [0.97, 9.91, 14.33], [-1.83, 11.4, 14.33], [0.0, 11.47, 15.1], [2.48, 10.03, 16.03], [-0.86, 12.71, 16.81], [1.51, 11.59, 16.81], [-0.65, 10.1, 16.81], [0.0, 8.6, 17.72], [0.0, 11.47, 18.01], [-1.62, 11.65, 18.92], [0.97, 12.78, 18.92], [0.65, 9.97, 18.92], [2.48, 10.04, 19.69], [4.96, 0.0, 20.64], [1.6, 11.29, 21.42], [-0.94, 10.14, 21.43], [1.81, 8.65, 21.42], [-0.01, 11.48, 22.43], [2.48, 10.05, 22.56], [0.91, 10.21, 23.56], [-1.54, 11.3, 23.53], [0.64, 12.88, 23.53], [-0.02, 8.59, 23.68], [1.01, 11.41, 43.01], [1.04, 0.31, 42.76], [3.32, 1.37, 42.01], [0.59, 2.77, 41.48], [0.02, 12.47, 41.69], [-0.85, 10.71, 41.31], [1.48, 11.92, 40.45], [1.54, 0.42, 40.15], [4.07, 1.92, 39.39], [2.77, 9.73, 38.99], [0.05, 11.02, 38.3], [2.49, 12.44, 37.96], [3.09, 2.76, 37.88], [2.41, 0.95, 37.5], [-0.3, 2.25, 36.8], [-1.61, 10.09, 36.41], [0.97, 11.57, 35.76], [0.9, 0.06, 35.36], [3.16, 1.36, 34.66], [0.61, 2.77, 34.27], [-0.01, 12.44, 34.27], [-0.69, 10.62, 33.87], [1.56, 11.93, 33.17], [1.49, 0.41, 32.78], [4.08, 1.9, 32.13], [2.76, 9.73, 31.73], [0.05, 11.04, 31.03], [2.48, 12.45, 30.66], [3.1, 2.77, 30.64], [2.43, 0.96, 30.27], [-0.33, 2.26, 29.51], [-1.6, 10.08, 29.15], [0.98, 11.62, 28.5], [1.0, 0.05, 28.22], [3.21, 1.38, 27.18], [1.9, 9.3, 27.03], [-0.02, 12.44, 27.0], [-0.69, 10.61, 26.59], [1.57, 11.89, 25.96], [1.26, 0.45, 25.74], [-0.23, 4.96, 43.01], [2.28, 6.76, 42.76], [-0.41, 7.82, 42.01], [1.84, 9.22, 41.48], [3.74, 6.02, 41.69], [2.88, 4.26, 41.31], [0.24, 5.47, 40.45], [2.78, 6.87, 40.15], [0.34, 8.37, 39.39], [1.53, 3.28, 38.99], [3.77, 4.57, 38.3], [1.25, 5.99, 37.96], [-0.63, 9.21, 37.88], [-1.31, 7.4, 37.5], [0.94, 8.7, 36.8], [2.12, 3.64, 36.41], [-0.27, 5.12, 35.76], [2.14, 6.51, 35.36], [-0.57, 7.81, 34.66], [1.85, 9.22, 34.27], [3.72, 5.99, 34.27], [3.03, 4.17, 33.87], [0.32, 5.48, 33.17], [2.74, 6.86, 32.78], [0.35, 8.35, 32.13], [1.52, 3.28, 31.73], [3.78, 4.59, 31.03], [1.2, 5.99, 30.63], [-0.62, 9.23, 30.65], [-1.3, 7.41, 30.25], [0.94, 8.74, 29.54], [2.11, 3.58, 29.11], [-0.42, 5.03, 28.44], [2.18, 6.43, 28.22], [-0.44, 7.79, 27.33], [0.57, 2.83, 26.95], [3.66, 6.02, 26.96], [2.82, 4.29, 26.27], [0.23, 5.37, 25.98], [2.56, 7.11, 25.79]], "largest_force_eV_per_A": 0.131}, "run_times": ["structure search with the learned potential PET-MAD and D3 (200 atoms): 442 s on 16 vCPUs (Intel Xeon).", "r²SCAN+rVV10 potentials and edges of a bulk crystal in our DFT code, 2 runs (8 to 10 atoms): 5 to 6 s each on 16 vCPUs (AMD EPYC).", "HSE06 band edges of a bulk crystal in our DFT code, 2 runs (8 to 10 atoms): 8 to 26 s each on 16 vCPUs (AMD EPYC, Intel Xeon).", "r²SCAN+rVV10 relaxation of a slab in our DFT code, 3 runs (80 to 200 atoms): 70 to 1,290 s each on 16 vCPUs (AMD EPYC).", "r²SCAN+rVV10 single point of a slab in our DFT code, 3 runs (80 to 200 atoms): 40 to 222 s each on 16 vCPUs (AMD EPYC)."]}